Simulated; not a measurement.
{"formula": "CaCu3In2", "space_group": "Cmcm", "property": "plasma frequency and Fermi velocity", "method": {"name": "r²SCAN", "program": "The DFT code and BoltzTraP2 26.3.1", "known_error": "In our tests on 28 metals, its plasma frequencies missed the measured ones by 13% in the median and were mostly too high, most of all in the magnets Fe and FeSn, at 1.7 and 2.6 times the measured."}, "notes": ["BoltzTraP2 interpolated the bands from 1053 irreducible k-points. The sums over the Fermi surface are at 300 K, without spin–orbit coupling. The plasma frequency is Drude's, unscreened. All electrons are taken to have one mean free path λ, which isn't calculated. Correlations that make electrons heavier are left out."], "caution": "The crystal's structure or ground state is in some doubt; see the notes after the results.", "structure": {"cell": {"a": 10.127, "b": 7.721, "c": 5.925}, "sites": [["Ca", "4c", 0, 0.1704, 0.25], ["Cu", "4c", 0, 0.5523, 0.25], ["Cu", "8g", 0.1276, 0.8078, 0.25], ["In", "8e", 0.2853, 0, 0]], "relaxed_in": "r²SCAN", "starting_structure": "a guess, made by putting other elements into a known structure and scaling its cell"}, "values": {"plasma_frequency_eV": 4.66, "rms_fermi_velocity_1e5_m_per_s": 6.36, "resistivity_times_mean_free_path_1e-16_ohm_m2": 15.9, "lowest_plasma_frequency_eV": 4.22, "highest_plasma_frequency_eV": 5.08, "resistivity_times_mean_free_path_along_best_axis_1e-16_ohm_m2": 14.0, "resistivity_times_mean_free_path_along_worst_axis_1e-16_ohm_m2": 18.1}, "ground_state": {"method": "r²SCAN", "program": "dft", "energy_above_hull_meV_per_atom": 159, "magnetic_order": "none"}, "notes_on_the_results": {"notes": ["The plasma frequency is 5.08 eV along c, 4.66 along a and 4.22 along b, with a root mean square of 4.66. On their own k-mesh, these sums have 0.40 states per eV and atom at the Fermi level.", "The resistivity times λ is 14.0 × 10⁻¹⁶ Ω m² along c, 16.1 along a and 18.1 along b, with a harmonic mean of 15.9.", "The remaining notes are on the crystal's structure and ground state.", "The crystal's relaxation moved far from the starting structure."]}, "run_times": {"this_property": ["r²SCAN single point with band energies, 8 runs (12 atoms, 192 k-points): from 9 s (bands at 64 k-points) to 43 s (bands at 320 k-points) on 16 vCPUs (AMD EPYC), summing to 3.4 min.", "BoltzTraP2, band interpolation and Boltzmann transport, 4 runs (12 atoms): from 6 s (5 bands, 64 irreducible k-points) to 11 s (6 bands, 1,053 irreducible k-points) on 4 vCPUs (Intel Xeon), summing to 32 s.", "Together these used 56 vCPU-minutes."]}}